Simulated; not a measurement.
{"reaction": "AlH2Cl + H2 → AlH3 + HCl", "what": "Hydrogenolysis in the gas: one H of H2 takes the place of Cl on Al, and that leaves with the other.", "about": "One reaction of two uncharged molecules in the gas. The first is a precursor for atomic layer or chemical vapour deposition, a fragment of one or the product of its earlier exchanges, and the other a co-reactant, etchant, by-product or radical that it may meet. Such reactions run where doses overlap, and are only analogues of those on a surface. The reaction was listed by rule, so the same pair may react faster in another way, and its molecules may never have been made. Each is taken as a monomer, though some, such as BH3 and many of Al's, dimerise. Formulas show which atoms are joined, and no multiple bonds.", "method": {"program": "PySCF 2.15.1, in Gaussian basis sets with density fitting. Elements beyond Kr have scalar-relativistic core potentials, and lighter ones no relativity.", "search": "The learned potential OrbMol-v2 searched each molecule's shapes, conformers and spins. It sought the path from random guesses with the bonds half made, and by drawing the free molecules together, and followed each saddle down on both sides. Isomers of one complex are taken to interconvert freely.", "structures": "The lowest few forms of each molecule and the lowest path's saddles were relaxed in ωB97X-D3(BJ), in def2-TZVP with def2-SVP on C and H. So were that path's intermediates, and the reactants' complex and the deepest one where the potential binds them by over 34 kJ/mol, in one whole spin. That functional also gave the harmonic vibrations (by finite differences), the dipoles, the Mayer bond orders and the Hirshfeld charges, whose free atoms are spherical, spin-restricted Hartree–Fock ones.", "energies": "Single points on those structures in def2-TZVPD, with no counterpoise correction. ωB97M-V is the main method, and each molecule has the spin that is lowest in it. Open shells are unrestricted, and so is a singlet saddle, pair's complex or molecule with a partly filled d shell, where ωB97X-D3(BJ) finds that lower. Those states were tested for stability only in that functional, from which the others start. The d⁰ molecules of Cr, Ru and Os were tested too, unless a doubt says otherwise, but are taken as open shells only where all four functionals prefer that by 8 kJ/mol or more, since exact exchange favours it. Other singlet molecules are restricted and untested. r²SCAN has no exact exchange, and usually puts barriers too low. Spin–orbit coupling is left out, but for the levels of free O, OH and halogen atoms, which are from separate first-order PBE0 runs in our DFT code.", "CCSD(T)": "On restricted Hartree–Fock orbitals with a frozen core, in def2-TZVPP, plus MP2's change on going to def2-QZVPP. It isn't extrapolated to a complete basis. Transition metals' outer s and p shells, and the d shells of Ga to Br and In to I, are correlated in these valence bases with no counterpoise correction, which overbinds their saddles and complexes (by up to 26 kJ/mol, or 39%, in a few tests in MP2).", "thermal_terms": "Ideal gases at 1 bar, of rigid rotors with unscaled harmonic vibrations, each in one conformer. The entropy of modes under about 100 cm⁻¹ is damped by Grimme's formula. All the methods share these terms.", "rates": "Transition-state theory from the free reactants over each saddle, with Eckart's tunnelling. That is in series with their meeting, as hard spheres 5 Å across, and with the products' parting, by detailed balance with such a meeting (or for a single product, with its falling apart at kT/h). They're forward rates, in the limit of high pressure, with any complex in a steady state. An error of 10 kJ/mol changes one eightfold at 300 °C. The shared entropies' error can be tenfold too, and isn't in the spread."}, "known_errors": ["Against measurements on small molecules, ωB97M-V missed three of our five marks. Its reaction enthalpies are off by 7 kJ/mol on average (8%) in 27 cases with no transition metal, which passed, and by 20 (24%) in 14 with one, which missed. Its 16 rates of abstraction are off threefold on average, which passed. Its 12 other rates are off twentyfold, and their changes between like cases by 106%, which missed. The worst are its only two of transition metals: Ti(NMe2)4 with NH3 is ten million times too slow, for no known reason, and Fe(CO)4 with H2, which changes spin, 20,000 times too fast. Its 20 activation energies are off by 7 kJ/mol (42%), which missed. In that order CCSD(T), which lacks that Ti case, is off by 6%, 16%, elevenfold, eightfold and 21%. Four more cases have no calculated rate. Nearly all the rates are of silanes and germanes, and none is of Mo, W, Ru, Rh or Ir, nor of an exchange between centres, a silylation, an addition to an oxo or a transfer of O.", "In 47 random cases with a rate, most of them small, a separate search from other random starts gave one over ten times higher in 1 (2%), by 300,000 times, and over ten times lower in 2.", "DFT refines only the potential's lowest saddle for a stage, unless that fails. "], "molecules": {"AlH2Cl": {"spin": "singlet", "reacting_bonds": ["Al–Cl 2.10 Å, order 1.18"], "charges_e": ["Al +0.52"], "dipole_D": 1.3, "symmetry_number": 2}, "H2": {"spin": "singlet", "reacting_bonds": ["H–H 0.76 Å, order 1.00"], "dipole_D": 0.0, "symmetry_number": 2}, "AlH3": {"spin": "singlet", "reacting_bonds": ["Al–H 1.59 Å, order 0.95"], "charges_e": ["Al +0.49"], "dipole_D": 0.0, "symmetry_number": 6}, "HCl": {"spin": "singlet", "reacting_bonds": ["H–Cl 1.28 Å, order 0.99"], "dipole_D": 1.26, "symmetry_number": 1}}, "reaction_enthalpy_at_298_K_kJ_mol": {"ωB97M-V": 150.8, "PW6B95-D3(BJ)": 153.4, "PBE0-D3(BJ)": 149.6, "r²SCAN-D4": 159.1, "CCSD(T)": 151.7, "range": "9.5 kJ/mol, 6% of their mean size", "signs": "agree"}, "of_which_zero_point_kJ_mol": 1.9, "reaction_entropy_at_298_K_J_mol_K": 10.5, "ωB97M-V_reaction_free_energy_at_1_bar_kJ_mol": {"100 °C": 147.0, "200 °C": 146.2, "300 °C": 145.6, "400 °C": 145.2}, "paths": [{"whole_spin": "singlet", "tries": 64, "path": "The lowest found. A lower one may exist.", "stages": [{"no_barrier": "On the potential the free products can fall together into the reactants' complex with no barrier. ωB97X-D3(BJ) single points at 20 places on that approach, from +0 to -169 kJ/mol over those molecules in their lowest spins, show none over 4 kJ/mol, though one between two of them wouldn't show, and that functional and basis tend to bind more than ωB97M-V does."}]}], "rates": {"no_saddle": "The methods enter only by the reaction's free energy, so their agreement says nothing of the rate's error.", "°C": [100, 200, 300, 400], "log10_rate_constant_cm3_per_molecule_and_s": {"ωB97M-V": [-29.8, -25.4, -22.4, -20.4], "PW6B95-D3(BJ)": [-30.2, -25.6, -22.7, -20.6], "PBE0-D3(BJ)": [-29.7, -25.2, -22.3, -20.3], "r²SCAN-D4": [-31.0, -26.3, -23.2, -21.0], "CCSD(T)": [-30.0, -25.5, -22.5, -20.5], "range": [1.3, 1.1, 0.9, 0.7]}, "ωB97M-V_log10_chance_per_collision": [-21.0, -16.6, -13.7, -11.7], "ωB97M-V_limited_at_300_°C_by": "the products' parting, so this is only a ceiling, and the need to line up can make the real rate far lower"}, "run_times": ["search over shapes, conformers and spins, with the learned potential OrbMol-v2, 4 runs (2 to 4 atoms): 10 to 14 s each on 4 vCPUs (AMD EPYC, Intel Xeon).", "ωB97X-D3(BJ) relaxations and vibrations, and single points in four functionals, in PySCF, 4 runs (2 to 4 atoms): 8 to 25 s each on 4 vCPUs (AMD EPYC).", "search for a reaction's path, with the learned potential OrbMol-v2 (6 atoms): 80 s on 16 vCPUs (AMD EPYC).", "ωB97X-D3(BJ) single points along a path, in PySCF (6 atoms): 54 s on 4 vCPUs (Intel Xeon).", "CCSD(T) in a triple-zeta basis, and MP2 in that and a quadruple-zeta one, in PySCF, 4 runs (2 to 4 atoms): 4 to 17 s each on 4 vCPUs (AMD EPYC)."]}